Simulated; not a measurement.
{"formula": "SrLa2RhO6", "space_group": "P2_1/c", "property": "Bader charges", "method": {"name": "r²SCAN, with Bader's analysis of the density", "program": "our DFT code", "known_error": "In our tests on over 100 crystals, our DFT code's and VASP's mean charges of an element differed by 0.01 e in the median, and by about 0.3 e at most, in perchlorates, where our DFT code's match a calculation with all the electrons."}, "notes": ["A Bader charge is not an oxidation state: in a salt it's usually smaller, and in an alloy it also counts how the atoms share the space.", "Our own script averages the atoms' charges, and gives any maximum of the density on a bond between two like atoms of a non-metal or metalloid to those atoms.", "The remaining notes are on the crystal's structure and ground state.", "r²SCAN can choose the wrong magnetic order, or give one to a crystal that really has none."], "caution": "The crystal's structure or ground state is in some doubt; see the notes after the results.", "values": {"mean_charges_e": {"Sr": 1.55, "La": 2.13, "Rh": 1.62, "O": -1.24}, "mean_basin_volumes_Å3": {"La": 18.7, "Sr": 15.3, "Rh": 10.9, "O": 13.5}}, "structure": {"cell": {"a": 5.721, "b": 6.115, "c": 10.143, "beta": 125.21}, "sites": [["La", "4e", 0.2246, 0.0587, 0.7463], ["Sr", "2a", 0, 0, 0], ["Rh", "2d", 0.5, 0, 0.5], ["O", "4e", 0.1647, 0.1755, 0.4465], ["O", "4e", 0.2498, 0.721, 0.4193], ["O", "4e", 0.4077, 0.0632, 0.2809]], "relaxed_in": "r²SCAN", "starting_structure": "a guess, made by putting other elements into a known structure and scaling its cell"}, "ground_state": {"method": "r²SCAN", "program": "our DFT code", "energy_above_hull_meV_per_atom": 68, "magnetic_order": "ferromagnetic"}, "notes_on_the_results": {"notes": ["The remaining notes are on the crystal's structure and ground state.", "The crystal's relaxation moved far from the starting structure.", "Without a U, the gap in r²SCAN of a compound with moments on an open d shell can be several times too narrow.", "The ground state leaves out spin–orbit coupling, which is strong on Rh, and can change or remove the moments, and with them the order and any gap."]}, "run_times": {"this_property": ["Our DFT code, r²SCAN single point with Bader charges (20 atoms, 144 k-points, spin-polarised): 44 s on 16 vCPUs (AMD EPYC)."]}}